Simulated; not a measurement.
{"series": "Adsorption of NbCl5 on monoclinic HfO₂(-111)", "what_changes": "how the surface is ended", "about": "These values are gathered from the members' own records, and the series may have further members that aren't given here. A pair of members is compared in the methods that have both. The methods disagree on it if two put it in opposite orders, each by more than any stated margin, and it's otherwise too close to tell if one is within that margin. Signs are counted likewise. A percentage is null where the mean size is within the margin. Agreement between methods doesn't show that they're right.", "quantities": [{"quantity": "adsorption energy, in eV", "methods_and_checks": ["Plane-wave PAW DFT, with one adsorbate in a periodic slab's cell. A learned potential proposed the poses, r²SCAN+rVV10 relaxed the best, and the other functionals took its lowest structure, which they relaxed again on metals and left as it was elsewhere, so another form may be lower in them. Each value is for the lowest structure found in which the adsorbate stays whole, counted from the clean slab and the free adsorbate, and is negative for binding. A member that reacted in every start, or in effect in its lowest structure, is missing. Reactions weren't searched for and no barrier was calculated, so a member with no remark on a lower product may be only metastable too. Members can also differ in their cell, as each one's coverage shows, and unlike surfaces in their slab's thickness and in how fully they're ended."], "members": [{"member": "bare monoclinic HfO₂(-111)", "note": "0.8 per nm²; Nb bonded to the surface's O at 1.86 Å; the search also met a lower product of a reaction, at -3.68 eV in r²SCAN+rVV10; its class is unchecked against measurements", "r²SCAN+rVV10": -3.42, "rev-vdW-DF2": -2.89, "RPBE-D3": -2.72, "HSE06-D3": -3.7, "ωB97M-V": -3.67}, {"member": "fluorinated monoclinic HfO₂(-111), with 18.3 F per nm²", "note": "0.8 per nm²; Cl bonded to the surface's Hf at 2.43 Å, with 1 Nb–Cl bond much stretched, with 2 Hf–O and 3 Hf–F bonds of the slab opened; counted from a metastable form of the clean slab; its class is unchecked against measurements; its own record has a doubt", "r²SCAN+rVV10": -1.16, "rev-vdW-DF2": -1.01, "RPBE-D3": -1.13, "HSE06-D3": -1.36, "ωB97M-V": -1.33}, {"member": "hydroxylated monoclinic HfO₂(-111), with 2.3 terminal OH and 2.3 bridging OH per nm²", "note": "0.8 per nm²; Nb bonded to the surface's O at 1.86 Å, hydrogen-bonded, with 1 Hf–O and 1 O–H bonds of the slab opened; its class is unchecked against measurements", "r²SCAN+rVV10": -2.92, "rev-vdW-DF2": -2.47, "RPBE-D3": -2.42, "HSE06-D3": -3.22, "ωB97M-V": -3.12}], "agreement": {"margin": 0.05, "all methods": {"on_each_member's_sign": {"agree": 3, "disagree": 0}, "on_each_pair's_order": {"agree": 3, "disagree": 0}}, "rev-vdW-DF2 against r²SCAN+rVV10": {"on_each_member's_sign": {"agree": 3, "disagree": 0}, "on_each_pair's_order": {"agree": 3, "disagree": 0}, "mean_difference": 0.377, "mean_absolute_difference_as_percent_of_the_mean_size": 15.1, "mean_absolute_difference_in_changes_between_members_as_percent_of_their_mean_size": 16.8}, "RPBE-D3 against r²SCAN+rVV10": {"on_each_member's_sign": {"agree": 3, "disagree": 0}, "on_each_pair's_order": {"agree": 3, "disagree": 0}, "mean_difference": 0.41, "mean_absolute_difference_as_percent_of_the_mean_size": 16.4, "mean_absolute_difference_in_changes_between_members_as_percent_of_their_mean_size": 29.6}, "HSE06-D3 against r²SCAN+rVV10": {"on_each_member's_sign": {"agree": 3, "disagree": 0}, "on_each_pair's_order": {"agree": 3, "disagree": 0}, "mean_difference": -0.26, "mean_absolute_difference_as_percent_of_the_mean_size": 10.4, "mean_absolute_difference_in_changes_between_members_as_percent_of_their_mean_size": 4.4}, "ωB97M-V against r²SCAN+rVV10": {"on_each_member's_sign": {"agree": 3, "disagree": 0}, "on_each_pair's_order": {"agree": 3, "disagree": 0}, "mean_difference": -0.207, "mean_absolute_difference_as_percent_of_the_mean_size": 8.3, "mean_absolute_difference_in_changes_between_members_as_percent_of_their_mean_size": 3.5}}}]}